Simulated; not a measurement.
{"series": "Adsorption of chlorinating gases on amorphous SiO₂ with 4.1 Si–CH₃ per nm²", "what_changes": "the gas", "about": "These values are gathered from the members' own records, and the series may have further members that aren't given here. A pair of members is compared in the methods that have both. The methods disagree on it if two put it in opposite orders, each by more than any stated margin, and it's otherwise too close to tell if one is within that margin. Signs are counted likewise. A percentage is null where the mean size is within the margin. Agreement between methods doesn't show that they're right.", "quantities": [{"quantity": "adsorption energy, in eV", "methods_and_checks": ["Plane-wave PAW DFT, with one adsorbate in a periodic slab's cell. A learned potential proposed the poses, r²SCAN+rVV10 relaxed the best, and the other functionals took its lowest structure, which they relaxed again on metals and left as it was elsewhere, so another form may be lower in them. Each value is for the lowest structure found in which the adsorbate stays whole, counted from the clean slab and the free adsorbate, and is negative for binding. A member that reacted in every start, or in effect in its lowest structure, is missing. Reactions weren't searched for and no barrier was calculated, so a member with no remark on a lower product may be only metastable too. Members can also differ in their cell, as each one's coverage shows, and unlike surfaces in their slab's thickness and in how fully they're ended."], "members": [{"member": "HCl", "note": "0.7 per nm²; hydrogen-bonded, reaching below the outermost atoms; its class is unchecked against measurements", "r²SCAN+rVV10": -0.37, "rev-vdW-DF2": -0.36, "RPBE-D3": -0.37, "HSE06-D3": -0.4, "ωB97M-V": -0.36}, {"member": "Cl2", "note": "0.7 per nm²; no bond to the surface, reaching below the outermost atoms; the search also met a lower product of a reaction, at -3.62 eV in r²SCAN+rVV10; its class is unchecked against measurements", "r²SCAN+rVV10": -0.39, "rev-vdW-DF2": -0.35, "RPBE-D3": -0.34, "HSE06-D3": -0.4, "ωB97M-V": -0.36}, {"member": "BCl3", "note": "0.7 per nm²; no bond to the surface, reaching below the outermost atoms; the search also met a lower product of a reaction, at -0.73 eV in r²SCAN+rVV10; its class is unchecked against measurements", "r²SCAN+rVV10": -0.43, "rev-vdW-DF2": -0.4, "RPBE-D3": -0.37, "HSE06-D3": -0.57, "ωB97M-V": -0.52}], "agreement": {"margin": 0.05, "all methods": {"on_each_member's_sign": {"agree": 3, "disagree": 0}, "on_each_pair's_order": {"agree": 0, "disagree": 0, "too_close_to_tell": 3}}, "rev-vdW-DF2 against r²SCAN+rVV10": {"on_each_member's_sign": {"agree": 3, "disagree": 0}, "on_each_pair's_order": {"agree": 0, "disagree": 0, "too_close_to_tell": 3}, "mean_difference": 0.0267, "mean_absolute_difference_as_percent_of_the_mean_size": 6.7, "mean_absolute_difference_in_changes_between_members_as_percent_of_their_mean_size": null}, "RPBE-D3 against r²SCAN+rVV10": {"on_each_member's_sign": {"agree": 3, "disagree": 0}, "on_each_pair's_order": {"agree": 0, "disagree": 0, "too_close_to_tell": 3}, "mean_difference": 0.0367, "mean_absolute_difference_as_percent_of_the_mean_size": 9.2, "mean_absolute_difference_in_changes_between_members_as_percent_of_their_mean_size": null}, "HSE06-D3 against r²SCAN+rVV10": {"on_each_member's_sign": {"agree": 3, "disagree": 0}, "on_each_pair's_order": {"agree": 1, "disagree": 0, "too_close_to_tell": 2}, "mean_difference": -0.06, "mean_absolute_difference_as_percent_of_the_mean_size": 15.1, "mean_absolute_difference_in_changes_between_members_as_percent_of_their_mean_size": null}, "ωB97M-V against r²SCAN+rVV10": {"on_each_member's_sign": {"agree": 3, "disagree": 0}, "on_each_pair's_order": {"agree": 1, "disagree": 0, "too_close_to_tell": 2}, "mean_difference": -0.0167, "mean_absolute_difference_as_percent_of_the_mean_size": 10.9, "mean_absolute_difference_in_changes_between_members_as_percent_of_their_mean_size": null}}}]}